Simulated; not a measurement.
{"title": "N dissolved in Re, between its sites and at its vacancies", "series": ["Light impurities in Re, at vacancies", "Light impurities in Re, between the sites", "N in elemental metals, at vacancies", "N in elemental metals, between the sites"], "method": "Plane-wave PAW DFT in VASP 6.6.1, in a neutral periodic cell of the ideal crystal, of fixed size, with no spin–orbit coupling. The supercells have no spin, though PBEsol tested the guest's main structures for a moment. The learned potentials PET-OMat-S 1.0 and PET-MAD-S 1.6 proposed structures and shaped the optimiser's steps, and give none of the values. r²SCAN relaxed them with quicker settings: a coarse 2×2×2 k-mesh, a smearing of 0.2 eV, a cutoff of 400 eV, and softer PAW datasets, some with fewer semicore shells. Those also gave the guest's force constants, by central differences with the host held still. Its final energies are single points at 500 eV, with the recommended or harder datasets, on a 5×5×5 mesh in the coarse mesh's density (Harris's energy), extrapolated from a smearing of 0.1 eV to none. For those each structure was given any symmetry that it had within 0.1 Å, and stretched to those datasets' lattice, which was relaxed at 800 eV. r²SCAN+rVV10, PBEsol and RPBE gave single points at those structures on the coarse mesh, stretched to each one's own lattice (for r²SCAN+rVV10 only to first order, by the pressure), and take r²SCAN's correction for the mesh and its force constants. Each relaxed its own gases and elements.", "search": "Each potential relaxed the guest from starts all over the crystal and within 2.8 Å of each vacancy, and shook the lowest forms. r²SCAN screened the unlike low ones by single points, and relaxed the likeliest. A lower form can be missed, and the guest meets no other defect or guest. Twenty random cases were searched again, harder and from another seed but with the same potentials. They gave no lower interstitial, and one trap that was 0.04 eV lower. ", "definitions": "A solution energy is that of putting one guest atom in the crystal, in the lowest form found, and is positive where that costs energy. It's static unless it has the zero-point energies, of the guest and the gas alone. At a vacancy the guest may take the empty site or lie beside it, and the removed atom joins the host. A binding energy is that gained when an interstitial guest meets a vacancy that is already there. A solubility is the guests per host atom in equilibrium with 1 bar of each named gas, for an ideal gas and guests that don't meet. Above about −2 it only says how far the guest's activity must fall for the solution to be dilute, and any compound that the guest forms with the host would cap it. Values at a temperature count the guest's own harmonic vibrations and its equivalent places, but not the host's vibrations, expansion, melting or changes of phase, which can be worth a decade or two. A relaxation volume is the defect's swelling of the crystal at a fixed shape: the rise in the cell's pressure times its volume, over the bulk modulus for an even scaling of the perfect crystal. A free crystal's can differ much where the crystal is anisotropic or its atoms shift under pressure, and a small one even in sign. The strain energy is roughly what the even swelling would release, and hasn't been taken off.", "known_errors": "The main method was set against measurements of B, C, N or O in metals, few of which are the metals of chips: 4 heats of solution were off by 35% on average (0.32 eV, at worst 0.76, and 1 too high), and their changes between hosts by 29%, with the right sign in 3 of the 3 large ones; 3 heats of solution under −2 eV were off by 3% on average (0.18 eV, at worst 0.25, and 2 too high), and their changes between hosts by 15%, with the right sign in 2 of the 2 large ones; 3 solubilities were off by 1.6 decades on average (at worst 1.6, and 1 too high). That missed our marks for the heats of solution. Any other quantity here is unchecked. In tests, a still finer mesh moved solution and binding energies by up to 0.07 eV (6%) in eight cases, harder datasets at 600 eV by up to 0.04 eV (1%) in six, and a self-consistent density moved five solution energies by up to 0.03 eV (1%). Seventeen metals' vacancies were within 3% of a second program's. The fine mesh's own correction can be 0.6 eV (20 to 60%), so the other methods, which borrow it, aren't wholly independent. The cell's size wasn't tested. Relaxation volumes come from the coarse mesh, and were up to 12% off for five interstitials, and probably about 20% for copper's vacancy, though one doubtful test gave 50%.", "host": {"name": "Re", "structure": "hexagonal close-packed", "space_group": "P6_3/mmc (194)", "r²SCAN lattice constants, Å": [2.765, 2.765, 4.474], "r²SCAN bulk modulus, under a uniform stretch with no relaxation, GPa": 389, "supercell": "96 sites, about 11 Å or more from their images"}, "forms": {"as an interstitial": {"solution energy, eV": {"from N₂ gas": {"static": {"r²SCAN": 0.2, "r²SCAN+rVV10": 0.06, "PBEsol": -0.01, "RPBE": 0.69}, "with zero-point energies": {"r²SCAN": 0.23, "r²SCAN+rVV10": 0.09, "PBEsol": 0.02, "RPBE": 0.73}}, "from NH₃, leaving H₂": {"static": {"r²SCAN": 1.19, "r²SCAN+rVV10": 1.06, "PBEsol": 1.21, "RPBE": 1.51}, "with zero-point energies": {"r²SCAN": 0.78, "r²SCAN+rVV10": 0.65, "PBEsol": 0.81, "RPBE": 1.12}}}, "agreement": "r²SCAN, r²SCAN+rVV10, PBEsol and RPBE put the static solution energy from N₂ gas from -0.01 to 0.69 eV, a spread of 350% of r²SCAN's value, and differ on its sign.", "log₁₀ of the solubility in this form": {"under N₂": {"100 °C": {"r²SCAN": -7.4, "r²SCAN+rVV10": -5.5, "PBEsol": -4.6, "RPBE": -14.2}, "400 °C": {"r²SCAN": -6.2, "r²SCAN+rVV10": -5.1, "PBEsol": -4.6, "RPBE": -9.9}, "800 °C": {"r²SCAN": -5.5, "r²SCAN+rVV10": -4.9, "PBEsol": -4.5, "RPBE": -7.9}}, "under NH₃ and H₂": {"100 °C": {"r²SCAN": -10.6, "r²SCAN+rVV10": -8.8, "PBEsol": -11.1, "RPBE": -15.2}, "400 °C": {"r²SCAN": -5.4, "r²SCAN+rVV10": -4.4, "PBEsol": -5.7, "RPBE": -8.0}, "800 °C": {"r²SCAN": -2.8, "r²SCAN+rVV10": -2.2, "PBEsol": -2.9, "RPBE": -4.4}}}, "r²SCAN's lowest form": {"form": "The guest lies 1.95 Å from the nearest site, which is one of Re.", "guest's nearest atoms' distances, Å": {"Re": [2.05, 2.05, 2.05, 2.05, 2.05, 2.05]}, "guest's Bader charge, e": -1.4, "guest's Bader volume, Å³": 7.2, "quanta of the guest's vibrations, meV": [70, 75, 75], "relaxation volume, Å³": 6.3, "strain energy of the fixed cell, eV": 0.03, "atoms around the guest (x y z from it, Å)": "Re 0.00 1.71 -1.14; Re -1.48 -0.85 -1.14; Re 1.48 -0.85 -1.14; Re -1.48 0.85 1.14; Re 1.48 0.85 1.14; Re 0.00 -1.71 1.14; Re -2.79 1.61 -1.14; Re 2.79 1.61 -1.14; Re 0.00 -3.22 -1.14; Re 0.00 3.22 1.14; Re 2.79 -1.61 1.14; Re -2.79 -1.61 1.14"}}, "at a vacancy": {"lone vacancy's formation energy, eV": {"r²SCAN": 3.2, "r²SCAN+rVV10": 3.37, "PBEsol": 3.47, "RPBE": 3.1}, "solution energy, with the making of the vacancy, eV": {"from N₂ gas": {"static": {"r²SCAN": 2.42, "r²SCAN+rVV10": 2.45, "PBEsol": 2.45, "RPBE": 2.79}, "with zero-point energies": {"r²SCAN": 2.45, "r²SCAN+rVV10": 2.48, "PBEsol": 2.49, "RPBE": 2.82}}, "from NH₃, leaving H₂": {"static": {"r²SCAN": 3.41, "r²SCAN+rVV10": 3.44, "PBEsol": 3.68, "RPBE": 3.61}, "with zero-point energies": {"r²SCAN": 3.0, "r²SCAN+rVV10": 3.03, "PBEsol": 3.28, "RPBE": 3.21}}}, "binding energy, eV": {"static": {"r²SCAN": 0.98, "r²SCAN+rVV10": 0.99, "PBEsol": 1.01, "RPBE": 1.0}, "with zero-point energies": {"r²SCAN": 0.98, "r²SCAN+rVV10": 0.99, "PBEsol": 1.01, "RPBE": 1.0}}, "agreement": "r²SCAN, r²SCAN+rVV10, PBEsol and RPBE put the static binding energy from 0.98 to 1.01 eV, a spread of 3% of r²SCAN's value.", "log₁₀ of the vacancies per host atom that would trap half of the guests": {"100 °C": {"r²SCAN": -14.0, "r²SCAN+rVV10": -14.2, "PBEsol": -14.4, "RPBE": -14.4}, "400 °C": {"r²SCAN": -8.1, "r²SCAN+rVV10": -8.2, "PBEsol": -8.4, "RPBE": -8.3}, "800 °C": {"r²SCAN": -5.4, "r²SCAN+rVV10": -5.5, "PBEsol": -5.6, "RPBE": -5.5}}, "log₁₀ of the solubility in this form, with vacancies in equilibrium": {"under N₂": {"100 °C": {"r²SCAN": -36.5, "r²SCAN+rVV10": -36.9, "PBEsol": -37.0, "RPBE": -41.6}, "400 °C": {"r²SCAN": -21.9, "r²SCAN+rVV10": -22.1, "PBEsol": -22.2, "RPBE": -24.8}, "800 °C": {"r²SCAN": -15.1, "r²SCAN+rVV10": -15.2, "PBEsol": -15.3, "RPBE": -16.9}}, "under NH₃ and H₂": {"100 °C": {"r²SCAN": -39.8, "r²SCAN+rVV10": -40.2, "PBEsol": -43.6, "RPBE": -42.7}, "400 °C": {"r²SCAN": -21.2, "r²SCAN+rVV10": -21.4, "PBEsol": -23.3, "RPBE": -22.8}, "800 °C": {"r²SCAN": -12.4, "r²SCAN+rVV10": -12.5, "PBEsol": -13.7, "RPBE": -13.4}}}, "in r²SCAN": {"form": "The guest lies 1.85 Å from the nearest site, which is one of Re. Site with no atom of its own within 0.7 Å: Re (1.8 Å from the guest).", "guest's nearest atoms' distances, Å": {"Re": [2.02, 2.02, 2.02, 2.02, 2.1]}, "guest's Bader charge, e": -1.3, "guest's Bader volume, Å³": 8.7, "quanta of the guest's vibrations, meV": [51, 80, 82], "relaxation volume, Å³": 0.7, "strain energy of the fixed cell, eV": 0.0, "atoms around the guest (x y z from it, Å)": "Re 0.04 -1.62 -1.20; Re -1.38 0.85 -1.20; Re 1.50 -0.81 1.08; Re 0.05 1.70 1.08; Re 1.49 0.86 -1.20; Re -2.71 1.66 1.06; Re 0.08 -3.17 1.06; Re -2.73 -1.57 -1.19; Re 2.85 1.64 1.05; Re 2.84 -1.57 -1.20; Re 0.06 3.24 -1.20"}}}, "run_times": ["a perfect crystal, relaxed in r²SCAN in VASP, 3 runs (2 atoms): 370 to 616 s each on 32 vCPUs (AMD EPYC).", "a perfect crystal, relaxed in PBEsol in VASP, 2 runs (2 atoms): 94 to 211 s each on 32 vCPUs (AMD EPYC, Intel Xeon).", "a perfect crystal, relaxed in RPBE in VASP, 2 runs (2 atoms): 119 to 261 s each on 32 vCPUs (AMD EPYC).", "a perfect crystal, relaxed in r²SCAN+rVV10 in VASP, 2 runs (2 atoms): 210 to 785 s each on 32 vCPUs (AMD EPYC).", "a reference gas, relaxed in r²SCAN in VASP, with its vibrations, 3 runs (2 to 4 atoms): 197 to 542 s each on 16 vCPUs (AMD EPYC).", "a reference gas, relaxed in PBEsol in VASP, with its vibrations, 3 runs (2 to 4 atoms): 131 to 211 s each on 16 vCPUs (AMD EPYC).", "a reference gas, relaxed in RPBE in VASP, with its vibrations, 3 runs (2 to 4 atoms): 90 to 210 s each on 16 vCPUs (AMD EPYC).", "a reference gas, relaxed in r²SCAN+rVV10 in VASP, with its vibrations, 3 runs (2 to 4 atoms): 550 to 1,448 s each on 16 vCPUs (AMD EPYC).", "single points in r²SCAN and r²SCAN+rVV10 in VASP, with Bader charges by critic2, and r²SCAN's levels on the fine mesh, 6 runs (95 to 97 atoms): 4,571 to 12,511 s each on 32 vCPUs (AMD EPYC, Intel Xeon).", "a PBEsol single point in VASP, on the coarse mesh, 6 runs (95 to 97 atoms): 960 to 1,906 s each on 16 vCPUs (AMD EPYC, Intel Xeon).", "a RPBE single point in VASP, on the coarse mesh, 6 runs (95 to 97 atoms): 912 to 2,128 s each on 16 vCPUs (AMD EPYC, Intel Xeon).", "a search for forms and paths with the learned potential PET-OMat-S 1.0, which only proposes structures (97 atoms): 862 s on 8 vCPUs (AMD EPYC).", "a search for forms and paths with the learned potential PET-MAD-S 1.6, which only proposes structures (97 atoms): 1,137 s on 8 vCPUs (AMD EPYC).", "the choice of the next runs, with any further paths from the learned potential PET-OMat-S 1.0, 7 runs: 2 s each on 4 vCPUs (AMD EPYC, Intel Xeon).", "a r²SCAN single point in VASP, to screen a proposed structure, 15 runs (96 to 97 atoms): 946 to 5,193 s each on 16 vCPUs (AMD EPYC, Intel Xeon).", "a r²SCAN relaxation in VASP, with the guest's force constants, 2 runs (96 to 97 atoms): 4,601 to 5,245 s each on 32 vCPUs (AMD EPYC, Intel Xeon).", "a r²SCAN search for a saddle in VASP, with the guest's force constants and a descent to its ends, 4 runs (97 atoms): 8,618 to 15,821 s each on 32 vCPUs (AMD EPYC, Intel Xeon).", "PBEsol single points in VASP, with and without spin, 3 runs (96 to 97 atoms): 2,664 to 6,348 s each on 16 vCPUs (AMD EPYC).", "a search for single sites' forms with the learned potential PET-MAD-S 1.6, which only proposes structures (95 atoms): 303 s on 4 vCPUs (AMD EPYC).", "a search for single sites' forms with the learned potential PET-OMat-S 1.0, which only proposes structures (95 atoms): 158 s on 4 vCPUs (AMD EPYC).", "a r²SCAN relaxation in VASP (95 atoms): 2,554 s on 32 vCPUs (Intel Xeon).", "a search for the guest's forms at a vacancy with the learned potential PET-OMat-S 1.0, which only proposes structures (96 atoms): 159 s on 8 vCPUs (AMD EPYC).", "a search for the guest's forms at a vacancy with the learned potential PET-MAD-S 1.6, which only proposes structures (96 atoms): 243 s on 8 vCPUs (AMD EPYC)."]}